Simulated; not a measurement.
{"material": "Pnma Li₃PO₄(101) on Pmc2₁ AlInN₂(010) [wurtzite (10-10)]", "family": "junctions of semiconductors and insulators", "design": {"substrate": "AlInN2", "film": "Li3PO4", "fit": 1}, "method": "One abrupt interface between two stoichiometric slabs in vacuum, at 0 K, with the film strained to the substrate. Indices are on the axes of each space group's standard setting. Each crystal was relaxed beforehand in r²SCAN+rVV10 in VASP. The learned potential PET-MAD ranked its faces and endings, and with D3 chose the arrangement, and but for magnetic metals and some other magnets set the film's thinning and inner displacements and each slab's far face, which DFT holds as they are. r²SCAN+rVV10 in our DFT code (PAW, 480 eV, dipole correction) relaxed up to 6 Å on each side of the interface, and the same atoms of each slab alone, for up to three pairs of endings. The values are those of the pair with the highest work of separation less the cost of its two cuts, which is the potential's less what the bare slabs gain in DFT. A further search with PET-MAD and D3 then tried the film's other turns and mirror images, with the endings that had ranked first. The best placing of each was relaxed in the same way. They're ranked against single points of the first search's leading pair on that build, whose relaxed bare substrate they use where they share it. Another orientation is ranked by its joined cell's energy, as far as that holds with and without the change in the bare film's. A lead of under 0.05 J/m² counts as a tie, or under 0.2 where a cell has rearranged. Band edges are those of the unstrained bulk crystals in HSE06, plus any spin–orbit shift, lined up by the atoms' potentials in each slab's middle, and followed to the interface along any field there. The spin–orbit shifts of AlInN₂ are from r²SCAN in VASP.", "check_against_measurements": {"summary": "The valence offsets were compared with published measurements on 103 pairs, whatever face was measured, and the conduction offsets on 40, many of them derived from measured gaps. They were 0.91 and 0.93 eV off (root mean square). Half of the valence offsets were within 0.38 eV, but 19 missed by over 1 eV, and the worst by 3.9 eV. Sorted afterwards, those with a face that is said to be made neutral by a partly filled plane, or with a warning of a field, did no better than predicting no change, and those with a gap of over 6 eV were about 1.2 eV off. The work and the dipole are unchecked. About a fifth of the library was added after this comparison: most of its magnets, ordered alloys and semimetals, every crystal of over 24 atoms, and those with Pr, Nd or a noble gas.", "properties": {"valence offset": {"bar": "missed, with a mean error in a change of 0.92 eV, against a bar of 0.35 and 1.76 for predicting no change", "least_change_taken_as_resolved": "0.95 eV"}, "conduction offset": {"bar": "missed, with a mean error in a change of 0.70 eV, against a bar of 0.35 and 1.42 for predicting no change", "least_change_taken_as_resolved": "0.95 eV"}}}, "warnings": ["Under this face, AlInN₂'s ordered cell has planes with unlike shares of In and Al, where a random alloy's are alike. So its bare levels and the values belong to this ordering and ending, and needn't be the alloy's.", "AlInN₂ is a small ordered cell, which stands for a crystal whose mixed atoms are usually disordered. Its gap and band edges may differ from a random one's by a few tenths of an eV.", "Only those faces of Li₃PO₄ that have small cells were tried, so it may have one of lower energy.", "Nothing tests how far the two crystals would react in time, or whether this interface could be grown. Other faces, endings or oxygen contents can give very different values."], "caution": "Some of these results are doubtful; see the notes after them.", "substrate": {"formula": "AlInN2", "space_group": "Pmc2_1", "lattice_lengths_A": [3.288, 5.762, 5.368], "face": "(010)", "cells_in_the_ending": 1, "outer_planes_before_relaxing": "InN, AlN at 1.0 Å, AlN at 2.7 Å", "on_the_relaxed_bare_face": "each element's outermost atom lies at a depth of 0.0 Å for N, 0.1 Å for In and 0.8 Å for Al", "hse06_gap_eV": 2.51, "r2scan_rvv10_gap_without_spin_orbit_coupling_eV": 1.77, "spin_orbit_coupling_included": true, "bare_ionisation_energy_eV": 6.03, "bare_electron_affinity_eV": 3.51}, "film": {"formula": "Li3PO4", "space_group": "Pnma", "lattice_lengths_A": [10.405, 6.064, 4.876], "face": "(101)", "cells_in_the_ending": 1, "outer_planes_before_relaxing": "Li₂, O₂ at 0.3 Å, LiO at 0.8 Å, LiPO₂ at 1.3 Å (the cut goes through a plane of Li₄O₂, and leaves it partly filled, with Li₂)", "on_the_relaxed_bare_face": "each element's outermost atom lies at a depth of 0.0 Å for Li, 0.2 Å for O and 1.0 Å for P", "note": "The lattice lengths are the unstrained crystal's, and the bare levels the strained film's.", "hse06_gap_eV": 7.96, "r2scan_rvv10_gap_without_spin_orbit_coupling_eV": 6.7, "spin_orbit_coupling_included": false, "bare_ionisation_energy_eV": 7.42, "bare_electron_affinity_eV": -0.55}, "fit": "1 cell of Li₃PO₄(101) on 4 of AlInN₂(010), with [010] along [10-1], in 70.6 Å² and 256 atoms; the film is strained by +4.7% and −3.2% in the plane and −0.7% along its normal", "values": {"valence_offset_eV": -2.62, "conduction_offset_eV": 2.82, "work_of_separation_J_per_m2": 1.33, "shortest_distance_across_A": 1.85, "interface_dipole_eV": -1.23, "alignment": "straddling (type I), with the lower conduction edge in AlInN₂ and the higher valence edge in AlInN₂"}, "standard_errors": {"work_of_separation_J_per_m2": 0.07, "valence_offset_eV": 0.06, "conduction_offset_eV": 0.06, "interface_dipole_eV": 0.21, "shortest_distance_across_A": 0.02}, "definitions": {"valence_offset_eV": "The film's valence edge less the substrate's.", "conduction_offset_eV": "The film's conduction edge less the substrate's.", "work_of_separation_J_per_m2": "The energy to part the interface into two relaxed slabs, with the film still strained.", "shortest_distance_across_A": "The shortest distance between an atom of the substrate and one of the film.", "interface_dipole_eV": "How far joining raises the film's levels against the substrate's, from where a common vacuum level puts them.", "standard_errors": "Rough allowances for tied endings, a field in a slab, charge in r²SCAN's bands or a semimetal's gap on the k-mesh. They aren't statistical, and leave out the method's own error."}, "search": ["the learned potential PET-MAD, with D3's dispersion, relaxed 32 placings in its first search and 32 more in its further one, and has a work of separation of 1.38 J/m² for the reported placing", "AlInN₂ ends, before relaxing and in one cell of its face, in InN, AlN at 1.0 Å, AlN at 2.7 Å", "Li₃PO₄ ends, before relaxing and in one cell of its face, in Li₂, O₂ at 0.3 Å, LiO at 0.8 Å, LiPO₂ at 1.3 Å (the cut goes through a plane of Li₄O₂, and leaves it partly filled, with Li₂)", "AlInN₂'s indices are on its ordered cell's axes, and its (010) is the (10-10) face of its parent wurtzite"], "other_endings": ["in the same functional, on the earlier build, with the film mirrored or reversed, which ranks 0.14 J/m² behind: valence offset −2.50 eV, conduction offset +2.95 eV, dipole −0.82 eV and work of separation 1.19 J/m², with Li–N nearest across (its joined cell's furthest atom, of O, moved 0.95 Å)"], "bonding": "shortest distance across 1.85 Å (Li–N, the film's atom first); contacts within 1.17 times their covalent radii and 0.7 Å of both atoms' shortest: Li–N 5.7 per nm² at 1.85–2.05 Å, O–In 4.2 per nm² at 2.14–2.38 Å", "structure": {"cell_A": [[3.288, 5.368, 0.0], [-9.864, 5.368, 0.0], [0.0, 0.0, 53.76]], "symbols": "In N Al N N Al N In In N Al N N Al N In In N Al N N Al N In In N Al N N Al N In In N Al N N Al N In In N Al N N Al N In In N Al N N Al N In In N Al N N Al N In In N Al N N Al N In In N Al N N Al N In In N Al N N Al N In In N Al N N Al N In In N Al N N Al N In In N Al N N Al N In In N Al N N Al N In In N Al N N Al N In Li Li O O Li O P O Li O Li Li O O P O O P O O Li Li O Li O P O Li O O Li Li Li Li O O Li O P O Li O Li Li O O P O O P O O Li Li O Li O P O Li O O Li Li Li Li O O Li O P O Li O Li Li O O P O O P O O Li Li O Li O P O Li O O Li Li Li Li O O Li O P O Li O Li Li O O P O O P O O Li Li O Li O P O Li O O Li Li", "substrate_atoms": 128, "positions_from_the_learned_potential_A": [[-6.58, 10.54, 7.19], [-6.58, 8.5, 7.03], [-4.93, 8.03, 7.81], [-4.93, 6.15, 8.05], [-4.93, 8.84, 9.58], [-8.22, 5.35, 9.79], [-6.58, 5.88, 10.61], [-6.58, 8.06, 10.67], [-6.58, 10.73, 12.7], [-6.58, 8.55, 12.78], [-4.93, 8.04, 13.64], [-4.93, 6.16, 13.8], [-4.93, 8.85, 15.34], [-8.22, 5.36, 15.49], [-6.58, 5.87, 16.36], [-6.58, 8.05, 16.44], [-6.58, 10.73, 18.46], [-6.58, 8.55, 18.54], [-4.93, 8.04, 19.41], [-4.93, 6.16, 19.56], [-4.93, 8.85, 21.1], [-8.22, 5.36, 21.25], [-6.58, 5.87, 22.12], [-6.58, 8.05, 22.2], [-9.84, 5.37, 24.22], [-6.55, 8.56, 24.31], [-4.91, 8.04, 25.16], [-4.94, 6.16, 25.32], [-4.91, 8.8, 26.93], [-8.23, 5.32, 27.11], [-6.56, 5.8, 27.94], [-6.61, 7.87, 27.76], [-6.58, 5.17, 7.19], [-3.29, 8.5, 7.03], [-1.64, 8.03, 7.81], [-1.65, 6.15, 8.05], [-4.93, 3.48, 9.58], [-4.93, 5.35, 9.79], [-3.29, 5.88, 10.61], [-3.29, 8.06, 10.67], [-6.58, 5.36, 12.7], [-3.29, 8.55, 12.78], [-1.64, 8.04, 13.64], [-1.64, 6.16, 13.8], [-4.93, 3.48, 15.34], [-4.93, 5.36, 15.49], [-3.29, 5.87, 16.36], [-3.29, 8.05, 16.44], [-6.58, 5.36, 18.46], [-3.29, 8.55, 18.54], [-1.64, 8.04, 19.41], [-1.64, 6.16, 19.56], [-4.93, 3.48, 21.1], [-4.93, 5.36, 21.25], [-3.29, 5.87, 22.12], [-3.29, 8.05, 22.2], [-6.58, 5.38, 24.23], [-3.29, 8.57, 24.3], [-1.65, 8.04, 25.15], [-1.66, 6.17, 25.24], [-4.96, 3.47, 26.87], [-4.91, 5.35, 27.04], [-3.26, 5.8, 27.88], [-3.25, 7.91, 27.95], [-0.0, 5.17, 7.19], [-0.0, 3.13, 7.03], [-8.22, 8.03, 7.81], [-8.22, 6.15, 8.05], [1.64, 3.48, 9.58], [1.64, 5.35, 9.79], [-0.0, 0.51, 10.61], [-0.0, 2.69, 10.67], [0.0, 5.36, 12.7], [-0.0, 3.18, 12.78], [-8.22, 8.04, 13.64], [-8.22, 6.16, 13.8], [1.64, 3.48, 15.34], [1.64, 5.36, 15.49], [-0.0, 0.5, 16.36], [-0.0, 2.68, 16.44], [0.0, 5.36, 18.46], [-0.0, 3.18, 18.54], [-8.22, 8.04, 19.41], [-8.22, 6.16, 19.56], [1.64, 3.48, 21.1], [1.64, 5.36, 21.25], [-0.0, 0.5, 22.12], [-0.0, 2.68, 22.2], [0.0, 5.37, 24.22], [0.01, 3.19, 24.29], [-8.21, 8.03, 25.12], [-8.21, 6.15, 25.35], [1.66, 3.48, 26.84], [1.64, 5.38, 27.03], [-0.01, 0.45, 27.88], [-0.01, 2.54, 27.7], [-3.29, 5.17, 7.19], [-3.29, 3.13, 7.03], [-1.64, 2.66, 7.81], [1.64, 6.15, 8.05], [-1.65, 3.48, 9.58], [-1.64, 5.35, 9.79], [-0.0, 5.88, 10.61], [-3.29, 2.69, 10.67], [-3.29, 5.36, 12.7], [-3.29, 3.18, 12.78], [-1.64, 2.67, 13.64], [1.64, 6.16, 13.8], [-1.64, 3.48, 15.34], [-1.64, 5.36, 15.49], [0.0, 5.87, 16.36], [-3.29, 2.68, 16.44], [-3.29, 5.36, 18.46], [-3.29, 3.18, 18.54], [-1.64, 2.67, 19.41], [1.64, 6.16, 19.56], [-1.64, 3.48, 21.1], [-1.64, 5.36, 21.25], [0.0, 5.87, 22.12], [-3.29, 2.68, 22.2], [-3.31, 5.37, 24.21], [-3.3, 3.19, 24.28], [-1.66, 2.67, 25.11], [1.66, 6.16, 25.27], [-1.64, 3.51, 26.81], [-1.64, 5.4, 26.97], [-0.01, 5.96, 27.72], [-3.26, 2.69, 27.88], [-1.67, 5.58, 46.57], [2.48, 4.2, 46.14], [-2.6, 7.17, 46.57], [-4.64, 4.12, 46.73], [-4.23, 5.96, 46.39], [0.91, 3.39, 45.94], [-5.52, 3.18, 45.92], [-6.84, 3.9, 45.53], [-2.05, 1.59, 45.66], [-0.48, 0.57, 45.67], [-4.95, 8.48, 44.73], [-6.9, 5.67, 45.12], [-0.24, 5.58, 45.37], [-1.62, 3.52, 45.49], [-0.21, 4.03, 45.14], [-5.25, 6.62, 44.93], [-4.79, 2.87, 44.57], [0.06, 0.24, 44.28], [-6.47, 9.41, 44.2], [-8.38, 6.18, 44.07], [-1.48, 6.45, 44.09], [-3.15, 3.74, 44.24], [0.08, 3.78, 43.64], [-8.11, 8.15, 43.85], [-3.26, 5.6, 43.72], [-4.61, 6.32, 43.54], [-0.88, 0.76, 43.18], [-5.91, 3.51, 43.15], [-4.36, 7.69, 42.86], [-5.62, 5.48, 42.74], [0.75, 5.25, 42.67], [-0.93, 2.59, 42.63], [-5.88, 8.78, 42.35], [-7.45, 6.04, 42.36], [-0.76, 6.32, 42.3], [-2.74, 3.13, 42.35], [-2.33, 5.07, 41.99], [-7.47, 7.87, 41.86], [-3.76, 2.27, 41.56], [-5.09, 3.03, 41.38], [-0.36, 0.45, 41.3], [-8.54, 4.9, 41.31], [-3.5, 7.54, 40.97], [-5.15, 4.88, 40.95], [1.34, 4.59, 40.96], [0.03, 2.4, 40.96], [1.42, 3.05, 40.8], [-3.44, 5.7, 40.52], [-3.15, 1.95, 40.18], [-8.01, 4.6, 39.89], [-4.64, 8.43, 39.73], [-6.62, 5.25, 39.74], [0.2, 5.48, 39.72], [-1.44, 2.77, 39.75], [-7.91, 8.11, 39.39], [-6.23, 7.2, 39.4], [-1.5, 4.62, 39.32], [-2.83, 5.38, 39.13], [-8.98, 5.15, 38.84], [-4.23, 2.56, 38.71], [-2.54, 6.69, 38.38], [-3.85, 4.51, 38.36], [2.51, 4.25, 38.32], [0.86, 1.61, 38.3], [-4.04, 7.8, 37.99], [-5.67, 5.07, 38.01], [1.01, 5.36, 37.94], [-0.96, 2.17, 37.95], [-0.58, 4.12, 37.6], [-5.7, 6.9, 37.47], [-1.98, 1.31, 37.18], [-3.31, 2.06, 36.99], [-8.45, 4.85, 36.91], [-6.77, 3.94, 36.92], [-1.72, 6.57, 36.59], [-3.37, 3.92, 36.56], [-6.75, 8.99, 36.58], [-8.06, 6.8, 36.57], [-6.67, 7.46, 36.42], [-1.66, 4.73, 36.13], [-1.38, 0.99, 35.79], [-6.23, 3.63, 35.51], [-2.86, 7.47, 35.35], [-4.84, 4.28, 35.35], [1.97, 4.51, 35.34], [0.33, 1.8, 35.36], [-6.13, 7.15, 35.0], [-4.45, 6.24, 35.01], [0.27, 3.67, 34.97], [-1.06, 4.43, 34.74], [-7.21, 4.17, 34.45], [-2.48, 1.62, 34.36], [-0.77, 5.74, 33.98], [-2.08, 3.57, 33.95], [-5.54, 8.64, 33.98], [-7.22, 5.98, 34.0], [-2.28, 6.82, 33.5], [-3.91, 4.1, 33.57], [-7.04, 9.74, 33.53], [-9.01, 6.55, 33.6], [1.26, 3.12, 33.44], [-3.95, 5.92, 33.1], [-0.2, 0.36, 32.83], [-1.52, 1.13, 32.7], [-6.69, 3.86, 32.48], [-4.9, 3.0, 32.29], [0.09, 5.61, 32.18], [-1.54, 2.95, 32.17], [-4.99, 8.0, 32.24], [-6.36, 5.84, 32.29], [-4.94, 6.46, 32.05], [0.2, 3.64, 32.06], [-9.44, 5.44, 31.44], [-4.76, 2.59, 30.81], [-1.49, 6.42, 30.74], [-3.45, 3.13, 30.16], [-6.25, 8.94, 31.31], [-7.87, 6.43, 31.41], [-4.57, 6.1, 30.63], [-3.06, 5.43, 29.87], [-7.76, 8.08, 30.62], [0.83, 3.57, 30.66], [-2.67, 8.59, 30.02], [-0.53, 0.55, 29.81], [1.18, 5.0, 30.27], [-0.29, 2.96, 29.78], [-5.88, 5.17, 29.69], [-0.3, 5.69, 29.52]], "relaxed_positions_A": [[-6.58, 10.54, 7.19], [-6.58, 8.5, 7.03], [-4.93, 8.03, 7.81], [-4.93, 6.15, 8.05], [-4.93, 8.84, 9.58], [-8.22, 5.35, 9.79], [-6.58, 5.88, 10.61], [-6.58, 8.06, 10.67], [-6.58, 10.73, 12.7], [-6.58, 8.55, 12.78], [-4.93, 8.04, 13.64], [-4.93, 6.16, 13.8], [-4.93, 8.85, 15.34], [-8.22, 5.36, 15.49], [-6.58, 5.87, 16.36], [-6.58, 8.05, 16.44], [-6.58, 10.73, 18.46], [-6.58, 8.55, 18.54], [-4.93, 8.04, 19.41], [-4.93, 6.16, 19.56], [-4.93, 8.85, 21.1], [-8.22, 5.36, 21.25], [-6.58, 5.87, 22.12], [-6.58, 8.05, 22.2], [-9.84, 5.37, 24.24], [-6.55, 8.55, 24.31], [-4.91, 8.03, 25.18], [-4.93, 6.16, 25.34], [-4.9, 8.79, 26.95], [-8.23, 5.32, 27.13], [-6.56, 5.8, 27.96], [-6.61, 7.88, 27.8], [-6.58, 5.17, 7.19], [-3.29, 8.5, 7.03], [-1.64, 8.03, 7.81], [-1.65, 6.15, 8.05], [-4.93, 3.48, 9.58], [-4.93, 5.35, 9.79], [-3.29, 5.88, 10.61], [-3.29, 8.06, 10.67], [-6.58, 5.36, 12.7], [-3.29, 8.55, 12.78], [-1.64, 8.04, 13.64], [-1.64, 6.16, 13.8], [-4.93, 3.48, 15.34], [-4.93, 5.36, 15.49], [-3.29, 5.87, 16.36], [-3.29, 8.05, 16.44], [-6.58, 5.36, 18.46], [-3.29, 8.55, 18.54], [-1.64, 8.04, 19.41], [-1.64, 6.16, 19.56], [-4.93, 3.48, 21.1], [-4.93, 5.36, 21.25], [-3.29, 5.87, 22.12], [-3.29, 8.05, 22.2], [-6.58, 5.38, 24.24], [-3.29, 8.57, 24.31], [-1.65, 8.04, 25.15], [-1.66, 6.17, 25.26], [-4.95, 3.46, 26.88], [-4.91, 5.34, 27.05], [-3.26, 5.78, 27.9], [-3.25, 7.89, 27.95], [-0.0, 5.17, 7.19], [-0.0, 3.13, 7.03], [-8.22, 8.03, 7.81], [-8.22, 6.15, 8.05], [1.64, 3.48, 9.58], [1.64, 5.35, 9.79], [-0.0, 0.51, 10.61], [-0.0, 2.69, 10.67], [0.0, 5.36, 12.7], [0.0, 3.18, 12.78], [-8.22, 8.04, 13.64], [-8.22, 6.16, 13.8], [1.64, 3.48, 15.34], [1.64, 5.36, 15.49], [0.0, 0.5, 16.36], [0.0, 2.68, 16.44], [0.0, 5.36, 18.46], [0.0, 3.18, 18.54], [-8.22, 8.04, 19.41], [-8.22, 6.16, 19.56], [1.64, 3.48, 21.1], [1.64, 5.36, 21.25], [0.0, 0.5, 22.12], [0.0, 2.68, 22.2], [0.01, 5.37, 24.23], [0.01, 3.18, 24.3], [-8.2, 8.03, 25.13], [-8.21, 6.15, 25.37], [1.66, 3.48, 26.85], [1.64, 5.37, 27.04], [-0.01, 0.44, 27.91], [-0.01, 2.54, 27.7], [-3.29, 5.17, 7.19], [-3.29, 3.13, 7.03], [-1.64, 2.66, 7.81], [1.64, 6.15, 8.05], [-1.65, 3.48, 9.58], [-1.64, 5.35, 9.79], [-0.0, 5.88, 10.61], [-3.29, 2.69, 10.67], [-3.29, 5.36, 12.7], [-3.29, 3.18, 12.78], [-1.64, 2.67, 13.64], [1.64, 6.16, 13.8], [-1.64, 3.48, 15.34], [-1.64, 5.36, 15.49], [0.0, 5.87, 16.36], [-3.29, 2.68, 16.44], [-3.29, 5.36, 18.46], [-3.29, 3.18, 18.54], [-1.64, 2.67, 19.41], [1.64, 6.16, 19.56], [-1.64, 3.48, 21.1], [-1.64, 5.36, 21.25], [0.0, 5.87, 22.12], [-3.29, 2.68, 22.2], [-3.3, 5.36, 24.22], [-3.3, 3.19, 24.29], [-1.66, 2.67, 25.12], [1.67, 6.16, 25.29], [-1.64, 3.5, 26.81], [-1.64, 5.39, 26.98], [-0.01, 5.95, 27.74], [-3.26, 2.69, 27.89], [-1.69, 5.59, 46.61], [2.46, 4.2, 46.17], [-2.62, 7.18, 46.6], [-4.66, 4.12, 46.77], [-4.25, 5.97, 46.43], [0.89, 3.39, 45.97], [-5.54, 3.18, 45.96], [-6.86, 3.9, 45.56], [-2.07, 1.6, 45.7], [-0.5, 0.58, 45.7], [-4.97, 8.49, 44.76], [-6.92, 5.68, 45.15], [-0.26, 5.59, 45.41], [-1.64, 3.52, 45.52], [-0.23, 4.04, 45.17], [-5.27, 6.63, 44.96], [-4.81, 2.88, 44.6], [0.04, 0.25, 44.31], [-6.49, 9.42, 44.24], [-8.4, 6.18, 44.1], [-1.5, 6.45, 44.12], [-3.17, 3.75, 44.27], [0.06, 3.78, 43.67], [-8.13, 8.16, 43.89], [-3.28, 5.61, 43.75], [-4.63, 6.32, 43.58], [-0.9, 0.76, 43.21], [-5.93, 3.52, 43.19], [-4.38, 7.7, 42.89], [-5.64, 5.48, 42.78], [0.73, 5.25, 42.71], [-0.95, 2.59, 42.66], [-5.9, 8.79, 42.38], [-7.47, 6.05, 42.4], [-0.78, 6.32, 42.33], [-2.76, 3.14, 42.38], [-2.35, 5.07, 42.03], [-7.49, 7.87, 41.9], [-3.78, 2.28, 41.6], [-5.11, 3.03, 41.41], [-0.38, 0.45, 41.33], [-8.56, 4.91, 41.34], [-3.52, 7.54, 41.01], [-5.17, 4.89, 40.98], [1.32, 4.59, 41.0], [0.01, 2.41, 40.99], [1.4, 3.06, 40.84], [-3.46, 5.7, 40.55], [-3.17, 1.96, 40.21], [-8.03, 4.6, 39.93], [-4.66, 8.44, 39.77], [-6.64, 5.25, 39.77], [0.18, 5.49, 39.76], [-1.46, 2.77, 39.78], [-7.93, 8.12, 39.42], [-6.25, 7.21, 39.43], [-1.52, 4.63, 39.35], [-2.85, 5.38, 39.17], [-9.0, 5.16, 38.87], [-4.25, 2.57, 38.74], [-2.56, 6.7, 38.41], [-3.87, 4.52, 38.39], [2.49, 4.26, 38.36], [0.84, 1.62, 38.33], [-4.06, 7.8, 38.02], [-5.69, 5.08, 38.05], [0.99, 5.37, 37.97], [-0.98, 2.18, 37.98], [-0.6, 4.13, 37.64], [-5.72, 6.91, 37.51], [-2.0, 1.31, 37.21], [-3.33, 2.07, 37.03], [-8.47, 4.85, 36.95], [-6.79, 3.94, 36.96], [-1.74, 6.58, 36.62], [-3.39, 3.92, 36.6], [-6.77, 8.99, 36.61], [-8.08, 6.81, 36.61], [-6.69, 7.46, 36.45], [-1.68, 4.74, 36.17], [-1.4, 0.99, 35.83], [-6.25, 3.64, 35.54], [-2.88, 7.47, 35.38], [-4.86, 4.29, 35.38], [1.95, 4.52, 35.37], [0.31, 1.81, 35.4], [-6.15, 7.15, 35.04], [-4.47, 6.24, 35.05], [0.25, 3.67, 35.0], [-1.08, 4.43, 34.77], [-7.23, 4.18, 34.48], [-2.48, 1.63, 34.37], [-0.78, 5.75, 34.01], [-2.1, 3.58, 33.98], [-5.56, 8.65, 34.0], [-7.24, 5.99, 34.01], [-2.29, 6.83, 33.52], [-3.94, 4.1, 33.59], [-7.07, 9.75, 33.55], [-9.04, 6.55, 33.65], [1.23, 3.11, 33.46], [-3.98, 5.93, 33.14], [-0.22, 0.37, 32.85], [-1.54, 1.14, 32.71], [-6.7, 3.87, 32.49], [-4.92, 3.0, 32.32], [0.07, 5.61, 32.18], [-1.59, 2.96, 32.13], [-5.01, 8.01, 32.25], [-6.38, 5.85, 32.29], [-4.96, 6.47, 32.07], [0.19, 3.62, 32.07], [-9.45, 5.46, 31.46], [-4.76, 2.59, 30.83], [-1.48, 6.42, 30.77], [-3.43, 3.13, 30.22], [-6.28, 8.95, 31.32], [-7.85, 6.38, 31.29], [-4.56, 6.11, 30.65], [-3.05, 5.41, 29.9], [-7.78, 8.08, 30.59], [0.81, 3.58, 30.66], [-2.65, 8.59, 30.02], [-0.57, 0.57, 29.83], [1.15, 5.01, 30.3], [-0.32, 2.98, 29.78], [-5.81, 5.14, 29.67], [-0.34, 5.64, 29.52]], "largest_force_eV_per_A": 0.056}, "notes_on_the_results": {"warnings": ["Li₃PO₄'s bare levels, and so the dipole, are those of its partly filled plane, and may be far from a real surface's. So may the line-up, where the crystals hardly bond.", "The joined cell has rearranged, moving an atom of Li in Li₃PO₄ by 3.3 Å, and another search could end elsewhere.", "Alone, the slab of Li₃PO₄ has rearranged, moving an atom of Li by 2.9 Å, much as in the joined cell. Its bare levels are that slab's, and the work is measured against it.", "Another arrangement ties with the reported one, so its values could have come first.", "The comparison with measurements was made on an earlier build than this pair's runs, and wasn't repeated on theirs."]}, "run_times": ["structure search with the learned potential PET-MAD and D3 (256 atoms): 915 s on 16 vCPUs (AMD EPYC).", "r²SCAN+rVV10 potentials and edges of a bulk crystal in our DFT code, 2 runs (8 to 32 atoms): 5 to 7 s each on 16 vCPUs (AMD EPYC).", "HSE06 band edges of a bulk crystal in our DFT code (8 atoms): 9 s on 16 vCPUs (AMD EPYC).", "HSE06 band edges of a bulk crystal in our DFT code (32 atoms): 6 s on 60 vCPUs (AMD EPYC).", "r²SCAN+rVV10 relaxation of a slab in our DFT code, 3 runs (128 to 256 atoms): 98 to 1,199 s each on 16 vCPUs (AMD EPYC).", "r²SCAN+rVV10 single point of a slab in our DFT code, 3 runs (128 to 256 atoms): 39 to 245 s each on 16 vCPUs (AMD EPYC, Intel Xeon).", "structure search with the learned potential PET-MAD and D3 (256 atoms): 867 s on 16 vCPUs (Intel Xeon).", "r²SCAN+rVV10 single point of a slab in our DFT code, 2 runs (256 atoms): 185 to 257 s each on 16 vCPUs (Intel Xeon).", "r²SCAN+rVV10 single point of a slab in our DFT code, 3 runs (128 atoms): 49 to 140 s each on 8 vCPUs (AMD EPYC, Intel Xeon).", "potentials and band edges of a bulk crystal in our DFT code, in r²SCAN+rVV10, 2 runs (8 to 32 atoms): 5 to 18 s each on 16 vCPUs (AMD EPYC, Intel Xeon).", "r²SCAN+rVV10 relaxation of a slab in our DFT code (256 atoms): 413 s on 32 vCPUs (Intel Xeon).", "r²SCAN+rVV10 relaxation of a slab in our DFT code (128 atoms): 204 s on 16 vCPUs (Intel Xeon).", "HSE06 band edges of AlInN₂, at listed points and over the zone, in our DFT code (8 atoms): 13 s on 16 vCPUs (Intel Xeon).", "HSE06 band edges of Li₃PO₄, at listed points and over the zone, in our DFT code (32 atoms): 16 s on 16 vCPUs (AMD EPYC)."]}